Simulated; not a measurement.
{"series": "Adsorption of the secondary amines on bare α-Al₂O₃(0001)", "what_changes": "the alkyl groups", "about": "These values are gathered from the members' own records, and the series may have further members that aren't given here. A pair of members is compared in the methods that have both. The methods disagree on it if two put it in opposite orders, each by more than any stated margin, and it's otherwise too close to tell if one is within that margin. Signs are counted likewise. A percentage is null where the mean size is within the margin. Agreement between methods doesn't show that they're right.", "quantities": [{"quantity": "adsorption energy, in eV", "methods_and_checks": ["Plane-wave PAW DFT, with one adsorbate in a periodic slab's cell. A learned potential proposed the poses, r²SCAN+rVV10 relaxed the best, and the other functionals took its lowest structure, which they relaxed again on metals and left as it was elsewhere, so another form may be lower in them. Each value is for the lowest structure found in which the adsorbate stays whole, counted from the clean slab and the free adsorbate, and is negative for binding. A member that reacted in every start, or in effect in its lowest structure, is missing. Reactions weren't searched for and no barrier was calculated, so a member with no remark on a lower product may be only metastable too. Members can also differ in their cell, as each one's coverage shows, and unlike surfaces in their slab's thickness and in how fully they're ended."], "members": [{"member": "HNMe2", "note": "0.7 per nm²; N bonded to the surface's Al at 1.96 Å", "r²SCAN+rVV10": -2.2, "rev-vdW-DF2": -2.02, "RPBE-D3": -1.97, "HSE06-D3": -2.25, "ωB97M-V": -2.2}, {"member": "HNEtMe", "note": "0.7 per nm²; N bonded to the surface's Al at 1.97 Å", "r²SCAN+rVV10": -2.27, "rev-vdW-DF2": -2.08, "RPBE-D3": -2.09, "HSE06-D3": -2.35, "ωB97M-V": -2.29}, {"member": "HNEt2", "note": "0.7 per nm²; N bonded to the surface's Al at 1.97 Å", "r²SCAN+rVV10": -2.29, "rev-vdW-DF2": -2.1, "RPBE-D3": -2.14, "HSE06-D3": -2.4, "ωB97M-V": -2.34}], "agreement": {"margin": 0.05, "all methods": {"on_each_member's_sign": {"agree": 3, "disagree": 0}, "on_each_pair's_order": {"agree": 2, "disagree": 0, "too_close_to_tell": 1}}, "rev-vdW-DF2 against r²SCAN+rVV10": {"on_each_member's_sign": {"agree": 3, "disagree": 0}, "on_each_pair's_order": {"agree": 2, "disagree": 0, "too_close_to_tell": 1}, "mean_difference": 0.187, "mean_absolute_difference_as_percent_of_the_mean_size": 8.3, "mean_absolute_difference_in_changes_between_members_as_percent_of_their_mean_size": 11.1}, "RPBE-D3 against r²SCAN+rVV10": {"on_each_member's_sign": {"agree": 3, "disagree": 0}, "on_each_pair's_order": {"agree": 2, "disagree": 0, "too_close_to_tell": 1}, "mean_difference": 0.187, "mean_absolute_difference_as_percent_of_the_mean_size": 8.3, "mean_absolute_difference_in_changes_between_members_as_percent_of_their_mean_size": 88.9}, "HSE06-D3 against r²SCAN+rVV10": {"on_each_member's_sign": {"agree": 3, "disagree": 0}, "on_each_pair's_order": {"agree": 2, "disagree": 0, "too_close_to_tell": 1}, "mean_difference": -0.08, "mean_absolute_difference_as_percent_of_the_mean_size": 3.6, "mean_absolute_difference_in_changes_between_members_as_percent_of_their_mean_size": 66.7}, "ωB97M-V against r²SCAN+rVV10": {"on_each_member's_sign": {"agree": 3, "disagree": 0}, "on_each_pair's_order": {"agree": 2, "disagree": 0, "too_close_to_tell": 1}, "mean_difference": -0.0233, "mean_absolute_difference_as_percent_of_the_mean_size": 1.0, "mean_absolute_difference_in_changes_between_members_as_percent_of_their_mean_size": 55.6}}}]}